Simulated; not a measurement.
{"series": "Thermal ALD on TiSi(210) from Ti(N(CH3)2)4", "what_changes": "the co-reactant", "about": "These values are gathered from the members' own records, and the series may have further members that aren't given here. A pair of members is compared in the methods that have both. The methods disagree on it if two put it in opposite orders, each by more than any stated margin, and it's otherwise too close to tell if one is within that margin. Signs are counted likewise. A percentage is null where the mean size is within the margin. Agreement between methods doesn't show that they're right.", "quantities": [{"quantity": "the width of the film's window of self-limited growth up to 400 °C, in K (25 for each temperature in it)", "methods_and_checks": ["Our own mean-field simulations of thermal ALD on one face of the film, every 25 °C from 50 to 650 °C, with rate constants from plane-wave DFT: rev-vdW-DF2's structures and vibrations, and each functional's single points. Doses are 10 Pa of the precursor for 2 s and 100 Pa of each co-reactant for 10 s. optB88-vdW is close kin to rev-vdW-DF2, and RPBE has no dispersion, which can give a molecule a false barrier to landing. The model has only the film's own surface and buries free carbon only where a quantity says so, so it can miss the decomposition that ends a real window. It assumes that by-products never return, so that an uphill cycle can run, that a dose of Si or B limits itself, and that just one layer of a compound film can react in a cycle, and mixes freely. It also assumes that H and a co-reactant's own species don't crowd the precursor's, though in DFT's layers they do. Many windows rest on that, so a note gives rev-vdW-DF2's value with shared crowding where it differs. Each cycle has its own list of steps, whose choice can change a carbon-bearing precursor's growth hundreds of times, and decide whether there is any. A full layer can jam, since a step's products need their whole size in it, which can give a false lack of growth. Growth can be very sensitive to those sizes: making one residue 7% smaller cut one cycle's a hundredfold, and giving fragments that differ only in H their own sizes, in place of one, moved some onsets by over 200 K, in several functionals alike. Growth counts as the film's where it's near its composition, the precursor doesn't go on depositing with its residues, and no one foreign solid stays favoured, with over one atom a nm² of its foreign elements on the face, through all the doses (in unlimited growth, the precursor's) of the last cycle, or of most of the last ones where they swing. One usually is after some dose, so a real film may be impure. Growth doesn't count as self-limited where a longer dose of the precursor, or of a co-reactant with Al or Zn, was found to raise the deposit steeply, to several layers. All four functionals put every checked deposition from a halide, a carbonyl or RuO4 too far uphill, by about half of its enthalpy's mean size, so a lack of growth, or etching, may be false even where they agree. This model missed our pass mark against published processes (70% of each outcome right, and temperatures within 50 K, better than guessing their median and 75% in order). So did an earlier version, whose cases guided its changes. It ran at its own doses, on flat faces, and is fitted to no case, but wasn't built blind to any. Growth counted, self-limited or not, at any temperature that the paper tried, unless one foreign solid stayed favoured. The figures are rev-vdW-DF2's. Its new cases are too few for a pass. Of 6 processes that grew the metal, it grew it in 3, but all of those are just old cases with one more dose. In 6 that grew an oxide or a nitride, it grew no metal, but nothing else either. For 7 precursors, its temperatures of decomposition were a mean 219 K from the published ones (42% of the absolute temperature; +162 K with its sign), or 120 K (23%; +40 K) if their carbon can become graphite, against 85 K for guessing their median. Many of the published ones are only upper bounds, and one is disputed. On the old cases, which are no test of the changes, it grew the metal in 19 of the 24 that did (RPBE in 4, and rev-vdW-DF2 in 2 if every adsorbate crowds every other), and wrongly in 3 of the 11 that didn't. It was off by 78 K (16%; +58 K) in 18 lowest reported temperatures of growth, against 47 K for guessing, and by 267 K (50%; +255 K) in 8 of decomposition, or 126 K (24%; +37 K) with graphite, against 86 K. Temperatures outside 50 to 650 °C count as those ends, and without graphite 9 of the 15 precursors didn't decompose below 650 °C. Most of the processes that grew the metal burn the ligands of Ru, Rh or Ir, and none confirms the model's growth from a chloride, or of a silicide or an aluminide. The model also missed our pass mark on published processes for Co, Cu, Ni, Pt, W and four nitrides, with no silicide or aluminide among them. They were listed beforehand, but the model was then changed after runs on closely related cycles, and a few weren't calculated. In rev-vdW-DF2 it grew the metal in 13 of 15 that did (7 if every adsorbate crowds every other, and 4 in RPBE), though two of those were only a Cu precursor's own decomposition. The count stayed at 13 until more of nitrogen's steps were added, which made it 14, but that came after these results had been seen, so the gain is no test. It grew the metal in just 2 of 12 more that had been set aside as poorer tests. It grew a conducting nitride in 2 of 10 that did, and only from 450 °C. Of 28 that gave an oxide, another nitride or nothing, it wrongly grew the conductor in 11 (4 with that crowding), and nothing in 14. With O₂ or O₃ as the only co-reactant, all 12 processes of Co, Cu, Ni and W really gave oxides, but it gave the metal in 7. It was off by a mean 122 K (23% of the absolute temperature; +89 K with its sign) in 11 lowest reported temperatures of growth, most of all on the nitrides, against 79 K for guessing their median. In 11 temperatures of decomposition, many only bounds and none on Cu or Ni, it was off by 264 K (51%; +264 K), or 135 K (26%; +84 K) with graphite, against 66 K. Those figures count as 650 °C the 2 that didn't grow below that, and the 7 that didn't decompose (1 with graphite)."], "members": [{"member": "Si2Cl6 and then H2", "note": "Any metal from the precursor by itself grows at this compound face's rates, though it would soon cover the face, so such growth may be false. The precursor's carbon has no sink in the model's main runs, so any that stays shuts the face, and limits the growth by assumption. A lack of deposition by the precursor alone, or a window's upper end, is therefore no sign that it's stable. In the other limit, if its carbon can also become graphite with no barrier, which may be too easy, the precursor alone first goes on depositing at 200 °C in rev-vdW-DF2. Only bare C atoms and chains become graphite, so any other fragments can jam the face, and delay that by over 100 K. In rev-vdW-DF2 at 325 to 350 °C a dose converts or removes nearly all of the main solid in the one layer within reach, so with a deeper reach it might go on. Near or below the simulated amounts of N*, DFT's layers rebuild the face or react, so their saturation is unsure, and a real face may go on reacting.", "rev-vdW-DF2": 0.0, "r²SCAN+rVV10": 0.0, "optB88-vdW": 0.0, "RPBE": 0.0}, {"member": "Si2H6", "note": "Any metal from the precursor by itself grows at this compound face's rates, though it would soon cover the face, so such growth may be false. The precursor's carbon has no sink in the model's main runs, so any that stays shuts the face, and limits the growth by assumption. A lack of deposition by the precursor alone, or a window's upper end, is therefore no sign that it's stable. In the other limit, if its carbon can also become graphite with no barrier, which may be too easy, the precursor alone first goes on depositing at 200 °C in rev-vdW-DF2. Only bare C atoms and chains become graphite, so any other fragments can jam the face, and delay that by over 100 K.", "rev-vdW-DF2": 0.0, "r²SCAN+rVV10": 0.0, "optB88-vdW": 0.0, "RPBE": 0.0}, {"member": "Si3H8", "note": "Any metal from the precursor by itself grows at this compound face's rates, though it would soon cover the face, so such growth may be false. The precursor's carbon has no sink in the model's main runs, so any that stays shuts the face, and limits the growth by assumption. A lack of deposition by the precursor alone, or a window's upper end, is therefore no sign that it's stable. In the other limit, if its carbon can also become graphite with no barrier, which may be too easy, the precursor alone first goes on depositing at 200 °C in rev-vdW-DF2. Only bare C atoms and chains become graphite, so any other fragments can jam the face, and delay that by over 100 K.", "rev-vdW-DF2": 0.0, "r²SCAN+rVV10": 0.0, "optB88-vdW": 0.0, "RPBE": 0.0}, {"member": "SiCl4 and then H2", "note": "Any metal from the precursor by itself grows at this compound face's rates, though it would soon cover the face, so such growth may be false. The precursor's carbon has no sink in the model's main runs, so any that stays shuts the face, and limits the growth by assumption. A lack of deposition by the precursor alone, or a window's upper end, is therefore no sign that it's stable. In the other limit, if its carbon can also become graphite with no barrier, which may be too easy, the precursor alone first goes on depositing at 200 °C in rev-vdW-DF2. Only bare C atoms and chains become graphite, so any other fragments can jam the face, and delay that by over 100 K. At 250 °C in rev-vdW-DF2 the cycles don't settle, but swing, and their mean is given. Such swings need the model's uniform layer, and may not be real. Near or below the simulated amounts of N*, DFT's layers rebuild the face or react, so their saturation is unsure, and a real face may go on reacting.", "rev-vdW-DF2": 0.0, "r²SCAN+rVV10": 0.0, "optB88-vdW": 0.0, "RPBE": 0.0}, {"member": "SiH2Cl2", "note": "Any metal from the precursor by itself grows at this compound face's rates, though it would soon cover the face, so such growth may be false. The precursor's carbon has no sink in the model's main runs, so any that stays shuts the face, and limits the growth by assumption. A lack of deposition by the precursor alone, or a window's upper end, is therefore no sign that it's stable. In the other limit, if its carbon can also become graphite with no barrier, which may be too easy, the precursor alone first goes on depositing at 200 °C in rev-vdW-DF2. Only bare C atoms and chains become graphite, so any other fragments can jam the face, and delay that by over 100 K. Growth counts as self-limited at 650 °C in r²SCAN+rVV10; 250 to 350 °C in optB88-vdW, though it's unlimited at a lower temperature. Only thresholds tell the two apart, so it may still rise in step with the dose.", "rev-vdW-DF2": 0.0, "r²SCAN+rVV10": 0.0, "optB88-vdW": 0.0, "RPBE": 0.0}, {"member": "SiH2I2", "note": "Any metal from the precursor by itself grows at this compound face's rates, though it would soon cover the face, so such growth may be false. The precursor's carbon has no sink in the model's main runs, so any that stays shuts the face, and limits the growth by assumption. A lack of deposition by the precursor alone, or a window's upper end, is therefore no sign that it's stable. In the other limit, if its carbon can also become graphite with no barrier, which may be too easy, the precursor alone first goes on depositing at 200 °C in rev-vdW-DF2. Only bare C atoms and chains become graphite, so any other fragments can jam the face, and delay that by over 100 K. Growth counts as self-limited at 275 to 350 °C in optB88-vdW, though it's unlimited at a lower temperature. Only thresholds tell the two apart, so it may still rise in step with the dose.", "rev-vdW-DF2": 0.0, "r²SCAN+rVV10": 0.0, "optB88-vdW": 0.0, "RPBE": 0.0}, {"member": "SiH3CH3", "note": "Any metal from the precursor by itself grows at this compound face's rates, though it would soon cover the face, so such growth may be false. The precursor's carbon has no sink in the model's main runs, so any that stays shuts the face, and limits the growth by assumption. A lack of deposition by the precursor alone, or a window's upper end, is therefore no sign that it's stable. In the other limit, if its carbon can also become graphite with no barrier, which may be too easy, the precursor alone first goes on depositing at 200 °C in rev-vdW-DF2. Only bare C atoms and chains become graphite, so any other fragments can jam the face, and delay that by over 100 K.", "rev-vdW-DF2": 0.0, "r²SCAN+rVV10": 0.0, "optB88-vdW": 0.0, "RPBE": 0.0}, {"member": "SiH3Cl", "note": "Any metal from the precursor by itself grows at this compound face's rates, though it would soon cover the face, so such growth may be false. The precursor's carbon has no sink in the model's main runs, so any that stays shuts the face, and limits the growth by assumption. A lack of deposition by the precursor alone, or a window's upper end, is therefore no sign that it's stable. In the other limit, if its carbon can also become graphite with no barrier, which may be too easy, the precursor alone first goes on depositing at 200 °C in rev-vdW-DF2. Only bare C atoms and chains become graphite, so any other fragments can jam the face, and delay that by over 100 K.", "rev-vdW-DF2": 0.0, "r²SCAN+rVV10": 0.0, "optB88-vdW": 0.0, "RPBE": 0.0}, {"member": "SiH3N(CH3)2", "note": "Any metal from the precursor by itself grows at this compound face's rates, though it would soon cover the face, so such growth may be false. The precursor's carbon has no sink in the model's main runs, so any that stays shuts the face, and limits the growth by assumption. A lack of deposition by the precursor alone, or a window's upper end, is therefore no sign that it's stable. In the other limit, if its carbon can also become graphite with no barrier, which may be too easy, the precursor alone first goes on depositing at 200 °C in rev-vdW-DF2. Only bare C atoms and chains become graphite, so any other fragments can jam the face, and delay that by over 100 K.", "rev-vdW-DF2": 0.0, "r²SCAN+rVV10": 0.0, "optB88-vdW": 0.0, "RPBE": 0.0}, {"member": "SiH4", "note": "Any metal from the precursor by itself grows at this compound face's rates, though it would soon cover the face, so such growth may be false. The precursor's carbon has no sink in the model's main runs, so any that stays shuts the face, and limits the growth by assumption. A lack of deposition by the precursor alone, or a window's upper end, is therefore no sign that it's stable. In the other limit, if its carbon can also become graphite with no barrier, which may be too easy, the precursor alone first goes on depositing at 200 °C in rev-vdW-DF2. Only bare C atoms and chains become graphite, so any other fragments can jam the face, and delay that by over 100 K.", "rev-vdW-DF2": 0.0, "r²SCAN+rVV10": 0.0, "optB88-vdW": 0.0, "RPBE": 0.0}, {"member": "SiH4 and then H2", "note": "Any metal from the precursor by itself grows at this compound face's rates, though it would soon cover the face, so such growth may be false. The precursor's carbon has no sink in the model's main runs, so any that stays shuts the face, and limits the growth by assumption. A lack of deposition by the precursor alone, or a window's upper end, is therefore no sign that it's stable. In the other limit, if its carbon can also become graphite with no barrier, which may be too easy, the precursor alone first goes on depositing at 200 °C in rev-vdW-DF2. Only bare C atoms and chains become graphite, so any other fragments can jam the face, and delay that by over 100 K. Near or below the simulated amounts of N*, DFT's layers rebuild the face or react, so their saturation is unsure, and a real face may go on reacting.", "rev-vdW-DF2": 0.0, "r²SCAN+rVV10": 0.0, "optB88-vdW": 0.0, "RPBE": 0.0}, {"member": "SiHCl3 and then H2", "note": "Any metal from the precursor by itself grows at this compound face's rates, though it would soon cover the face, so such growth may be false. The precursor's carbon has no sink in the model's main runs, so any that stays shuts the face, and limits the growth by assumption. A lack of deposition by the precursor alone, or a window's upper end, is therefore no sign that it's stable. In the other limit, if its carbon can also become graphite with no barrier, which may be too easy, the precursor alone first goes on depositing at 200 °C in rev-vdW-DF2. Only bare C atoms and chains become graphite, so any other fragments can jam the face, and delay that by over 100 K. Up to 400 °C the film is etched as TiCl4 in only some functionals (400 °C in rev-vdW-DF2; 325 to 400 °C in optB88-vdW; 350 to 400 °C in RPBE), so that may be their error. Near or below the simulated amounts of N*, DFT's layers rebuild the face or react, so their saturation is unsure, and a real face may go on reacting.", "rev-vdW-DF2": 0.0, "r²SCAN+rVV10": 0.0, "optB88-vdW": 0.0, "RPBE": 0.0}], "agreement": {"margin": 25.0, "all methods but RPBE": {"on_each_member's_sign": {"agree": 0, "disagree": 0, "too_close_to_tell": 12}, "on_each_pair's_order": {"agree": 0, "disagree": 0, "too_close_to_tell": 66}}, "all methods": {"on_each_member's_sign": {"agree": 0, "disagree": 0, "too_close_to_tell": 12}, "on_each_pair's_order": {"agree": 0, "disagree": 0, "too_close_to_tell": 66}}, "r²SCAN+rVV10 against rev-vdW-DF2": {"on_each_member's_sign": {"agree": 0, "disagree": 0, "too_close_to_tell": 12}, "on_each_pair's_order": {"agree": 0, "disagree": 0, "too_close_to_tell": 66}, "mean_difference": 0.0, "mean_absolute_difference_as_percent_of_the_mean_size": null, "mean_absolute_difference_in_changes_between_members_as_percent_of_their_mean_size": null}, "optB88-vdW against rev-vdW-DF2": {"on_each_member's_sign": {"agree": 0, "disagree": 0, "too_close_to_tell": 12}, "on_each_pair's_order": {"agree": 0, "disagree": 0, "too_close_to_tell": 66}, "mean_difference": 0.0, "mean_absolute_difference_as_percent_of_the_mean_size": null, "mean_absolute_difference_in_changes_between_members_as_percent_of_their_mean_size": null}, "RPBE against rev-vdW-DF2": {"on_each_member's_sign": {"agree": 0, "disagree": 0, "too_close_to_tell": 12}, "on_each_pair's_order": {"agree": 0, "disagree": 0, "too_close_to_tell": 66}, "mean_difference": 0.0, "mean_absolute_difference_as_percent_of_the_mean_size": null, "mean_absolute_difference_in_changes_between_members_as_percent_of_their_mean_size": null}}}]}